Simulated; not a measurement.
{"property": "nucleation of a metal on a surface: a small cluster, flat against heaped", "metal": "Pd", "atoms": 3, "substrate": "W(110)", "series": ["Pd clusters on W(110), by the number of atoms", "Clusters of 3 atoms on W(110), by the metal", "Clusters of 3 Pd atoms, by the substrate"], "slab": "The slab was cut from the bulk crystal, and its lowest 48 atoms are held. Its cell has 96 atoms.", "method": "Plane-wave PAW DFT, with a dipole correction, a 3×3 k-mesh and 0.15 eV of Gaussian smearing, from which the energies are extrapolated to none. r²SCAN+rVV10 (cutoff 450 eV) chose the structures. RPBE (420 eV) and PBEsol (420 eV) relaxed those again wherever they give a value, with no wider search. Each of these has its own lattice constant. In the DFT code each final energy had a search for lower electronic states with collinear spins, which doesn't try every magnetic order. There is no spin–orbit, zero-point or thermal term, and no vibrations were calculated. The free atom is in each method's lowest state, which needn't be the real atom's.", "search": "The learned potentials PET-MAD-S v1.6.0 and PET-OMat-S v1.0.0 (with D3) relaxed 200 random, grown and altered starts, and any that split or came within 4.3 Å of its periodic image was dropped. r²SCAN+rVV10 at 450 eV on a 2×2 k-mesh shifted off Γ began to relax 8 of their low structures, and went on with 5, of which 2 had the full settings. A potential also chose some of the relaxations' steps, but every structure here ends on DFT's own forces (at most 0.06 eV/Å, or 0.08 in the other relaxed methods).", "definitions": "A cluster is heaped if an atom sits on top of others, or stands over 1.2 Å above one and clearly further from the slab, so an upright one counts. Any other is called flat, and can be tilted, puckered or even three-dimensional. Either may be a saddle. One under which a bond of the slab has parted counts apart, as reacted. Reactions, alloying and defects weren't searched for. But for their difference, the energies are of the lower of flat and heaped, and a positive binding is a gain.", "known_errors": "This method missed our own marks against measurements. In r²SCAN+rVV10, dimers' binding on metals had a median error of 47% (0.09 eV; always guessing the measured median gives 34%), too strong in 6 of 14, with the right sign in 10 of 11 changes over 0.1 eV. Lone atoms' binding, nearly all on metals, had a median error of 26% (0.53 eV; always guessing the measured median gives 15%), too strong in 21 of 26, with the right sign in 48 of 62 changes over 0.1 eV. Whether the flat cluster of six is the lower gave the observed wetting in 50 of 59 pairs, and wrongly said 'wets' in 9 and 'does not wet' in 0, while guessing that metals alone are wetted gets 50. No nitride, silica or passivated face was among these. A search of twice the effort from another seed, on 25 random pairs of this sort, ended over 0.1 eV lower for 8 of 129 structures and as much higher for 1 (by at most 1.2 eV, or 11% of that one's binding against free atoms). It found 6 forms that the first hadn't, and missed 3. With a denser mesh (and a metal one layer thicker) or a wider sheet, the binding per atom of 12 clusters of four against free atoms moved by at most 0.09 eV (2%). Heaped less flat moved by at most 0.11 eV (10% of its mean size), but for one case whose new search missed the lowest heap, by 2.0 eV.", "doubts": ["Bulk Pd is magnetic in r²SCAN+rVV10 and RPBE, which the real metal isn't."], "energies_eV": {"heaped less flat, for the whole cluster (positive if flat is lower)": {"r²SCAN+rVV10": 2.8, "RPBE": 2.37, "PBEsol": 2.73}, "binding per atom, against lone adatoms": {"r²SCAN+rVV10": 0.09, "RPBE": 0.02, "PBEsol": 0.1}, "binding of the last atom, against a lone adatom": {"r²SCAN+rVV10": 0.17, "RPBE": 0.06, "PBEsol": 0.19}, "energy per atom over the bulk metal": {"r²SCAN+rVV10": -0.68, "RPBE": -0.9, "PBEsol": -0.68}, "binding per atom, against free atoms": {"r²SCAN+rVV10": 5.12, "RPBE": 4.0, "PBEsol": 5.13}}, "agreement_on_the_sign": {"heaped less flat, for the whole cluster (positive if flat is lower)": "all 3 methods agree", "binding per atom, against lone adatoms": "too close to tell, as a value is within 0.04 eV of zero"}, "structures_in_r²SCAN+rVV10": {"surface_cell_ang": [[10.95, -7.74], [7.3, 10.33]], "flat": {"shape": "a line", "raised_atoms": 0, "distances_between_neighbours_ang": [2.81, 2.81], "each_atom's_nearest_in_the_slab_ang": ["W 2.54, W 2.57, W 2.90", "W 2.58, W 2.58, W 2.93, W 2.96", "W 2.54, W 2.57, W 2.88"], "heights_over_the_clean_slab's_highest_atom_but_H_ang": [1.97, 2.02, 1.97], "largest_move_of_a_slab_atom_but_H_ang": 0.12, "bader_charge_e": -1.54, "atoms'_Hirshfeld_moments_muB": [0.0, 0.0, 0.0], "moment_of_the_cell_muB": 0.0, "work_function_eV": 4.59, "binding_within_the_cluster_lifted_off_and_frozen_eV": 2.29, "binding_of_that_frozen_cluster_to_the_slab_eV": 13.08, "distance_to_its_periodic_image_ang": 9.4, "atoms_from_its_middle_ang": ["Pd 2.81 0.01 -0.02", "Pd 0.00 0.00 0.03", "Pd -2.81 -0.01 -0.01"], "nearest_slab_atoms_ang": ["W -3.70 -1.36 -1.97", "W 3.73 1.35 -1.97", "W 1.76 -1.36 -1.92", "W -1.73 1.34 -1.92", "W -0.97 -1.37 -1.93", "W 1.00 1.35 -1.93", "W -4.53 1.28 -1.94", "W 4.56 -1.29 -1.94"]}, "heaped": {"shape": "planar", "raised_atoms": 1, "distances_between_neighbours_ang": [2.55, 2.55, 2.85], "each_atom's_nearest_in_the_slab_ang": ["W 2.53, W 2.54, W 2.88", "W 4.18", "W 2.53, W 2.54, W 2.90"], "heights_over_the_clean_slab's_highest_atom_but_H_ang": [1.95, 4.06, 1.95], "largest_move_of_a_slab_atom_but_H_ang": 0.11, "bader_charge_e": -1.14, "atoms'_Hirshfeld_moments_muB": [0.0, 0.0, 0.0], "moment_of_the_cell_muB": 0.0, "work_function_eV": 4.7, "binding_within_the_cluster_lifted_off_and_frozen_eV": 3.98, "binding_of_that_frozen_cluster_to_the_slab_eV": 8.59, "distance_to_its_periodic_image_ang": 11.2, "atoms_from_its_middle_ang": ["Pd -0.43 1.36 -0.70", "Pd -0.10 -0.03 1.41", "Pd 0.53 -1.32 -0.70"], "nearest_slab_atoms_ang": ["W -1.35 -0.07 -2.59", "W 1.46 0.08 -2.59", "W -0.44 -2.65 -2.64", "W 0.56 2.67 -2.64", "W -2.21 2.58 -2.61", "W 2.32 -2.56 -2.61"]}}, "lone_adatom": {"binding_against_the_free_atom_eV": {"r²SCAN+rVV10": 5.04, "RPBE": 3.97, "PBEsol": 5.03}, "in_r²SCAN+rVV10": {"each_atom's_nearest_in_the_slab_ang": ["W 2.55, W 2.55, W 2.92"], "heights_over_the_clean_slab's_highest_atom_but_H_ang": [1.96], "largest_move_of_a_slab_atom_but_H_ang": 0.07, "bader_charge_e": -0.53, "atoms'_Hirshfeld_moments_muB": [0.0], "moment_of_the_cell_muB": 0.0, "work_function_eV": 4.78}}, "free_atom's_unpaired_electrons": {"r²SCAN+rVV10": 0.0, "RPBE": 0.0, "PBEsol": 0.0}, "bulk_metal_cohesive_energy_eV": {"r²SCAN+rVV10": 4.44, "RPBE": 3.09, "PBEsol": 4.44}, "clean_slab_in_r²SCAN+rVV10": {"work_function_eV": 4.98}, "other_runs": "Those of the lone adatom, the clean slab and the other references are in this pair's record of two atoms, and each smaller cluster's in its own.", "run_times": ["search for a cluster's structures on the learned potential PET-MAD-S v1.6.0 (99 atoms): 223 s on 8 vCPUs (Intel Xeon).", "search for a cluster's structures on the learned potential PET-OMat-S v1.0.0 (99 atoms): 181 s on 8 vCPUs (Intel Xeon).", "r²SCAN+rVV10 points of a first look at a cluster (first steps chosen on PET-MAD-S v1.6.0, corrected to them), in the DFT code, 4 runs (99 atoms): 220 to 399 s each on 8 vCPUs (AMD EPYC, AMD EPYC 9755, Intel Xeon).", "r²SCAN+rVV10 points of a first look at a cluster (first steps chosen on PET-OMat-S v1.0.0, corrected to them), in the DFT code, 4 runs (99 atoms): 200 to 408 s each on 8 vCPUs (AMD EPYC, AMD EPYC 9755, Intel Xeon).", "r²SCAN+rVV10 points that relax a cluster (first steps chosen on PET-OMat-S v1.0.0, corrected to them), in the DFT code, 2 runs (99 atoms): 407 to 471 s each on 8 vCPUs (AMD EPYC).", "r²SCAN+rVV10 points that relax a cluster, with the search for lower states (first steps chosen on PET-OMat-S v1.0.0, corrected to them), in the DFT code (99 atoms): 961 s on 32 vCPUs (Intel Xeon).", "r²SCAN+rVV10 points that relax a cluster, with the search for lower states (first steps chosen on PET-MAD-S v1.6.0, corrected to them), in the DFT code (99 atoms): 826 s on 32 vCPUs (Intel Xeon).", "RPBE points that relax a cluster, with the search for lower states (first steps chosen on PET-OMat-S v1.0.0, corrected to them), in the DFT code (99 atoms): 483 s on 32 vCPUs (AMD EPYC 9755).", "PBEsol points that relax a cluster, with the search for lower states (first steps chosen on PET-OMat-S v1.0.0, corrected to them), in the DFT code (99 atoms): 201 s on 32 vCPUs (AMD EPYC).", "r²SCAN+rVV10 single points of a cluster lifted off its slab, with the search for lower states, in the DFT code, 2 runs (3 atoms): 67 to 99 s each on 8 vCPUs (AMD EPYC 9755).", "RPBE points that relax a cluster, with the search for lower states (first steps chosen on PET-MAD-S v1.6.0, corrected to them), in the DFT code (99 atoms): 570 s on 32 vCPUs (Intel Xeon).", "PBEsol points that relax a cluster, with the search for lower states (first steps chosen on PET-MAD-S v1.6.0, corrected to them), in the DFT code (99 atoms): 322 s on 32 vCPUs (AMD EPYC 9755)."]}